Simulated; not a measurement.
{"formula": "Mg11In13", "space_group": "Cmmm", "property": "Bader charges", "method": {"name": "r²SCAN, with Bader's analysis of the density", "program": "our DFT code", "known_error": "In our tests on over 100 crystals, our DFT code's and VASP's mean charges of an element differed by 0.01 e in the median, and by about 0.3 e at most, in perchlorates, where our DFT code's match a calculation with all the electrons."}, "notes": ["Sites are numbered by element in the order of the structure's list, and are given only where an element's atoms differ by 0.05 e or more.", "A Bader charge is not an oxidation state: in a salt it's usually smaller, and in an alloy it also counts how the atoms share the space.", "Our own script averages the atoms' charges, and gives any maximum of the density on a bond between two like atoms of a non-metal or metalloid to those atoms.", "Electrons between the atoms, as in an electride, count as an atom's unless the density has a maximum there."], "values": {"mean_charges_e": {"Mg": 1.42, "In": -1.2}, "charges_of_unlike_sites_e": {"In1": -0.38, "In2": -1.4, "In3": -1.34, "In4": -1.08}, "mean_basin_volumes_Å3": {"Mg": 8.3, "In": 35.5}}, "structure": {"cell": {"a": 17.766, "b": 19.424, "c": 3.201}, "sites": [["Mg", "2a", 0, 0, 0], ["Mg", "4g", 0.2411, 0, 0], ["Mg", "4i", 0, 0.1725, 0], ["Mg", "4i", 0, 0.349, 0], ["Mg", "8p", 0.2423, 0.1694, 0], ["In", "2c", 0.5, 0, 0.5], ["In", "8q", 0.1205, 0.0849, 0.5], ["In", "8q", 0.122, 0.2549, 0.5], ["In", "8q", 0.1411, 0.4146, 0.5]], "relaxed_in": "r²SCAN", "starting_structure": "a guess, made by putting other elements into another crystal's structure, and relaxing or resizing it with learned potentials"}, "ground_state": {"method": "r²SCAN", "program": "our DFT code", "energy_above_hull_meV_per_atom": 5, "magnetic_order": "none"}, "run_times": {"this_property": ["Our DFT code, r²SCAN single point with Bader charges (24 atoms, 160 k-points): 21 s on 16 vCPUs (AMD EPYC)."]}}